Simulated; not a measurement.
{"material": "amorphous Si₉₂Ti₈ oxide", "family": "silicate, aluminate and oxynitride glasses", "design": {"Al": 0, "Mg": 0, "Sr": 0, "La": 0, "Y": 0, "Sc": 0, "Ta": 0, "Ti": 8, "nitrogen": 0}, "nominal_atomic_percent": {"Si": 30.67, "Ti": 2.67, "O": 66.67}, "method": "One small cell of this glass, which a learned potential quenched from the melt. r²SCAN in the DFT code relaxed the atoms without spin, in a cell whose volume the potential had set, and HSE06 was run on the result. A gap lies between a cell's highest filled and lowest empty levels at Γ, so tail and defect states count. The formation energy is from the elements' crystals and O₂ and N₂ molecules, with no correction. The quench is many orders of magnitude faster than any real melt's, and the glass has no hydrogen or pores, so a deposited film may be denser or lighter. This composition may crystallise or unmix when it is really melted.", "check_against_measurements": "None of these values has been checked against measurements.", "atoms_in_the_cell": {"O": 54, "Si": 25, "Ti": 2}, "shows_crystalline_order": false, "formation_energy_ev_per_atom": -2.932, "r2scan_gap_ev": 4.495, "hse06_gap_ev": 5.872, "relaxation": {"converged": true, "steps": 7, "energy_change_ev": -0.076, "largest_force_left_ev_per_angstrom": 0.031}, "structure_from_the_learned_potential": {"cubic_cell_side_angstrom": 10.796, "positions_angstrom": {"O": [[6.96, 6.866, 6.146], [1.311, 10.492, 2.485], [10.031, 4.332, 1.229], [2.797, 9.161, 4.277], [7.506, 3.599, 4.17], [8.762, 4.237, 9.843], [7.552, 2.45, 0.921], [5.883, 2.118, 2.885], [3.245, 5.863, 2.667], [3.211, 10.792, 10.687], [9.66, 6.607, 10.516], [0.208, 8.826, 4.674], [5.637, 6.307, 8.267], [9.109, 8.806, 6.467], [5.946, 4.003, 9.54], [3.949, 10.585, 2.432], [3.136, 4.159, 10.564], [7.41, 8.195, 1.765], [2.757, 8.327, 1.87], [2.815, 6.128, 7.919], [8.574, 0.311, 7.573], [7.452, 0.075, 2.356], [3.589, 6.378, 5.246], [1.664, 10.646, 5.964], [8.939, 2.573, 6.007], [3.033, 3.971, 4.907], [8.689, 6.429, 8.06], [7.062, 5.487, 1.115], [5.65, 0.704, 0.648], [9.649, 9.785, 1.7], [0.158, 1.57, 7.154], [9.656, 0.234, 5.191], [7.166, 7.356, 10.148], [0.618, 4.889, 9.725], [3.608, 2.154, 1.361], [7.092, 4.464, 7.186], [9.05, 5.159, 5.628], [1.634, 2.127, 10.39], [1.472, 3.441, 1.933], [2.672, 6.667, 0.078], [6.789, 8.942, 7.722], [8.478, 9.028, 3.923], [10.38, 1.609, 1.846], [0.536, 10.654, 10.78], [9.014, 8.842, 9.069], [10.119, 3.51, 3.715], [2.81, 2.08, 6.713], [4.499, 8.062, 6.891], [4.455, 4.038, 7.314], [5.222, 4.653, 3.776], [1.943, 0.288, 8.497], [5.178, 2.536, 5.332], [5.055, 7.174, 1.119], [1.912, 8.046, 6.483]], "Si": [[5.989, 7.582, 7.266], [8.216, 9.45, 2.386], [10.673, 3.186, 2.207], [3.854, 3.142, 6.079], [6.697, 1.338, 1.729], [3.203, 7.093, 6.656], [5.954, 3.215, 4.053], [8.952, 3.708, 4.854], [2.446, 3.03, 0.685], [1.667, 0.991, 7.076], [8.015, 5.742, 6.737], [0.044, 0.064, 1.528], [8.341, 9.486, 7.728], [8.64, 7.297, 9.456], [1.812, 0.546, 10.065], [10.023, 5.004, 10.536], [9.549, 9.41, 5.043], [2.677, 9.644, 2.758], [6.657, 7.06, 0.875], [3.734, 5.24, 4.103], [5.747, 4.677, 8.076], [3.477, 6.96, 1.458], [9.514, 1.174, 6.516], [1.631, 9.165, 5.373], [4.108, 0.646, 1.069]], "Ti": [[2.339, 5.48, 9.585], [7.256, 4.014, 0.025]]}}, "structure_relaxed_by_dft": {"cubic_cell_side_angstrom": 10.796, "positions_angstrom": {"O": [[6.938, 6.86, 6.137], [1.308, 10.497, 2.463], [9.959, 4.318, 1.222], [2.784, 9.158, 4.261], [7.504, 3.577, 4.17], [8.758, 4.262, 9.806], [7.566, 2.435, 0.906], [5.887, 2.105, 2.868], [3.249, 5.906, 2.718], [3.161, 0.03, 10.768], [9.649, 6.618, 10.517], [0.208, 8.814, 4.663], [5.619, 6.281, 8.243], [9.091, 8.796, 6.443], [5.964, 4.0, 9.539], [3.936, 10.666, 2.48], [3.14, 4.179, 10.529], [7.434, 8.188, 1.732], [2.836, 8.386, 1.845], [2.829, 6.127, 7.944], [8.586, 0.286, 7.563], [7.452, 0.062, 2.333], [3.699, 6.36, 5.294], [1.645, 10.583, 6.022], [8.948, 2.559, 6.006], [3.035, 3.986, 4.919], [8.662, 6.425, 8.049], [7.09, 5.464, 1.101], [5.623, 0.721, 0.65], [9.661, 9.781, 1.705], [0.162, 1.551, 7.15], [9.666, 0.218, 5.184], [7.161, 7.329, 10.13], [0.619, 4.914, 9.774], [3.599, 2.221, 1.365], [7.079, 4.455, 7.163], [9.04, 5.157, 5.622], [1.61, 2.146, 10.422], [1.442, 3.508, 1.906], [2.683, 6.674, 0.123], [6.802, 8.913, 7.747], [8.47, 9.018, 3.91], [10.391, 1.619, 1.854], [0.502, 10.672, 10.76], [9.031, 8.83, 9.054], [10.111, 3.512, 3.717], [2.801, 2.056, 6.679], [4.494, 8.091, 6.926], [4.457, 3.992, 7.322], [5.22, 4.632, 3.747], [1.969, 0.319, 8.524], [5.169, 2.531, 5.315], [5.085, 7.141, 1.14], [1.92, 7.975, 6.44]], "Si": [[5.982, 7.576, 7.27], [8.225, 9.443, 2.374], [10.653, 3.205, 2.199], [3.847, 3.127, 6.071], [6.699, 1.332, 1.703], [3.235, 7.075, 6.682], [5.948, 3.203, 4.044], [8.946, 3.701, 4.86], [2.427, 3.073, 0.678], [1.67, 0.971, 7.085], [7.991, 5.739, 6.722], [0.039, 0.073, 1.513], [8.347, 9.464, 7.717], [8.636, 7.295, 9.439], [1.794, 0.572, 10.087], [10.0, 5.019, 10.544], [9.55, 9.401, 5.025], [2.687, 9.686, 2.752], [6.682, 7.034, 0.864], [3.761, 5.242, 4.128], [5.745, 4.656, 8.067], [3.508, 6.98, 1.496], [9.523, 1.153, 6.506], [1.63, 9.128, 5.368], [4.087, 0.705, 1.108]], "Ti": [[2.329, 5.521, 9.623], [7.274, 4.0, 0.004]]}}, "run_times": ["a learned potential's quench at 7 K/ps in LAMMPS, 4 melts to a run, 4 runs (399 atoms): 3,193 to 4,071 s each on 4 vCPUs (AMD EPYC, Intel Xeon).", "a learned potential's quench of 6 small cells in LAMMPS (81 atoms): 198 s on 4 vCPUs (Intel Xeon).", "r²SCAN relaxation, 6 runs (81 atoms): 24 to 135 s each on 16 vCPUs (AMD EPYC, Intel Xeon).", "r²SCAN single point, 6 runs (81 atoms): 4 to 68 s each on 16 vCPUs (AMD EPYC, Intel Xeon).", "HSE06 single point, 6 runs (81 atoms): 13 to 21 s each on 16 vCPUs (AMD EPYC)."]}